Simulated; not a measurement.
{"film": "amorphous In–Zn oxide (In:Zn = 5:1)", "defect": "one F in place of an O", "series": "F atoms in place of O in amorphous In–Zn oxide (In:Zn = 5:1), from site to site", "method": "Plane-wave PAW DFT in our DFT code, at the one k-point (¼, ¼, ¼) and at the film's own fixed lattice. r²SCAN found the structures, with the middle of a smooth cutoff at 330 eV in the searches and then at 540 eV. HSE06, DD-PBE0 and HISS are single points at those structures, at 510 eV. DD-PBE0 has 1/ε∞ = 0.244 of exact exchange, by the film's calculated ε∞, and HISS is a double range-separated hybrid. An even number of electrons was relaxed without spin, and then tested for a lower magnetic state in r²SCAN, but not in the hybrids. \"HSE06, relaxed\" is no single point, but has each structure converged again in HSE06. At each charge DFT relaxed starting structures about the site. Where a first round of those gave a form of the wanted sort, with an even number of electrons, a learned potential proposed more. The lowest form of that sort was taken, which needn't be the lowest in the cell. Where hops were searched, it then settled, step by step, into any lower minimum that it reaches with its charge kept, either over less than 0.2 eV or, if that minimum is no hop away, by a way no higher than its lowest hop. The film wasn't annealed about it. At +1 it's the ion F⁻ at the chosen O's site, or within 2.5 Å of it. At −1, r²SCAN searched for a form that traps two further electrons on metals, of which one lies within 4.2 Å of that site or of the ion. Where there is none, or the level (+1/−1) lies over the conduction edge, it's a shallow donor as far as this search shows, and any such trap is at most metastable. Its starts had the ion at or beside its site, so that form and level are for an ion that has had no time to diffuse away. Parting into a neutral vacancy and a distant ion is often lower, and is estimated apart, where both were calculated. That adds the vacancy's formation energy to that of the added ion that is its cell's lowest in r²SCAN, with no interaction or barrier. Charge 0 wasn't searched, since all three traps of one electron that we tested gave it to the band in a larger cell. A hop moves the defect by over 1.5 Å, or changes which anions are bonded to each other. It keeps its charge all the way, and in r²SCAN has a barrier back of at least 0.15 eV. Ways on which the charge leaves for a band weren't aimed at, and don't count. A move of under 2.5 Å counts only if the ion both loses a metal and gains one. Changing places with an O was hardly searched. A hop may only cross the void that it's in, and leaving that can take several times as much, so the lowest doesn't show how mobile it is. Its hops were aimed at places between the film's atoms. Most leave its own site vacant, though an O may move in. Those by way of a second vacancy, which may be far lower, weren't searched. A hop's barrier is r²SCAN's highest saddle over the start, with no zero-point energy or correction for images. Where it has several, those within 0.1 eV of that one were tested too, and some lower ones, as where its prefactor is large. Its rate adds the waiting time over any of them that lengthens the wait by a quarter or more in some method. An untested one may still be the slowest. A rate is along that one way, and counts no time in any minimum but the start. A hop's end may fall further. A single hop may be undone, so these aren't the activation energies of diffusion. Climbing-image nudged elastic bands (NEBs) ran towards the likeliest neighbouring minima. A saddle was sought at each hump, and any that converged was relaxed down both sides, until saddles, or NEBs with no hump, joined the two ends, or a few rounds had run. The lowest hops found are given, with each sort of end in turn. Rates are from harmonic transition-state theory with quantum modes and no thermal expansion, times Skodje and Truhlar's tunnelling factor for a parabolic barrier. A prefactor is one saddle's rate divided by exp(−barrier/kT), so it includes the zero-point energy, which the barrier leaves out. Every method's rate has r²SCAN's prefactor, in which any other mode within 15 cm⁻¹ of zero counts as 15. The modes are the whole cell's, at the lower cutoff. Structures and charges are r²SCAN's. A way that was still unjoined after a few rounds of NEBs was dropped, unless those put it under every joined hop, in which case more were run. In, Ga and Zn count as bonded to O, F or N within 2.65, 2.35 and 2.5 Å, and to Cl within 0.35 more. Two anions are bonded within 2.1 Å, or 2.3 with Cl. A metal's count of O leaves out an added O₂. Its bond to O is broken or made if it passes that length by 0.15 Å on both sides.", "film's_making": "The film is modelled by 7 cubic, periodic and stoichiometric cells of 174 atoms, with no surface and no hydrogen of their own. A learned potential cooled each from a melt, at 30 K/ps from 1,900 to 700 K, at no pressure. Most compositions were cooled more slowly, but those like this one then tend to crystallise. 1 more of this film's cells was dropped for beginning to crystallise. r²SCAN relaxed the cells to zero pressure, though a cube keeps a shear stress of about 1 GPa, and aged them: it put a vacancy (neutral, and +2) or a proton at each O, or a hydride beside each metal atom, relaxed, undid that and relaxed again, and kept any form that was over 0.04 eV lower with no O–O or metal–metal bond. A wider search can still find lower ones. A sputtered or ALD film isn't made so, and its structure may differ.", "known_errors": "At 14 sites of seven such defects in two compositions, r²SCAN's search was repeated with about twice the starts and paths. Two, of F and Cl in an O's place, found lower starts and hadn't ended. Of the others' 14 lowest barriers, eight stayed within 0.05 eV, and six fell, by 3 to 23%, so a lower hop is often missed. Converged again in cells four times as large, in r²SCAN at the lower cutoff, 13 barriers moved by 0.06 eV (root mean square; 4% of their mean), and one of them by about 20%. Another, which moves 26 atoms, didn't converge there. At the same structures, 94 r²SCAN barriers, none of them O₂'s, differed in VASP by 0.05 eV (root mean square; 4% of their mean), and the oxide ion's by 9%. Against the RPA at the same structures, 131 barriers of F, Cl, N₂ and the oxide ion differed by 8% in r²SCAN, 4% in HSE06, 5% in DD-PBE0 and 14% in HISS (root mean squares, over their mean of 1.3 eV). These defects' prefactors weren't tested, and nor was the harmonic approximation.", "lab_check": "We know of no measured barrier or rate that is surely this defect's, so these values are unchecked.", "cell": {"atoms": "In60 Zn12 O102", "side_Å": 13.24, "film's_density_g/cm³": 6.63}, "site": "cell 6, site 158 (InZn2), an O that was chosen at random, apart from its cell's others", "charges": [{"charge": "+1", "start": {"it_is": "a fluoride ion", "its_anions": [{"atom": "F", "its_metals_(and_how_many_O_each_has)": "Zn at 2.04 Å (3 O), Zn at 2.09 Å (3 O), In at 2.12 Å (5 O)", "Bader_charge_e": -0.79}]}, "search": "18 relaxations at neighbouring places, 15 NEBs and 9 saddles, some of which may be the same", "hops": [{"hop": "F changes places with an O", "its_move_Å": 2.95, "its_metals": {"kept": "Zn", "lost": "InZn", "gained": "In3"}, "from_its_site_at_the_start_and_the_end_Å": [0.1, 2.8], "an_O_ends_within_1_Å_of_where_it_was": true, "saddles_on_the_way": 2, "film's_change": {"furthest_move": "F by 2.95 Å", "move_over_0.5_Å": "1 F, 3 O and 1 Zn", "bonds_broken": "4 In–O", "bonds_made": "2 In–O and 1 Zn–O"}, "saddle": {"its_unstable_mode_moves_most": "F", "its_anions": [{"atom": "F", "its_metals_(and_how_many_O_each_has)": "Zn at 1.90 Å (3 O), In at 2.07 Å (5 O)", "Bader_charge_e": -0.79}], "atoms_within_3.5_Å_of_the_moving_F_xyz": "F 0.00 0.00 0.00; Zn -1.89 0.09 -0.11; In 1.97 -0.58 -0.28; O 0.24 2.02 1.41; O 0.49 -1.50 -2.06; O 1.61 -2.23 0.81; O -1.76 0.54 -2.26; O -2.41 -1.69 -0.13; In 0.24 0.48 -2.95; O 2.21 0.74 -1.93; O -2.53 1.78 0.34; O 2.89 0.55 1.37; Zn 0.80 -2.11 2.54; In -1.39 -2.53 -1.81", "imaginary_wavenumber_cm⁻¹": 109}, "end": {"it_is": "a fluoride ion", "its_anions": [{"atom": "F", "its_metals_(and_how_many_O_each_has)": "In at 2.30 Å (5 O), Zn at 2.37 Å (3 O), In at 2.47 Å (5 O), In at 2.55 Å (5 O)", "Bader_charge_e": -0.82}]}, "end_over_the_start_eV": {"r²SCAN": 0.01, "HSE06": 0.04, "DD-PBE0": 0.04, "HISS": 0.07, "HSE06, relaxed": 0.04}, "barrier_eV": {"r²SCAN": 2.74, "HSE06": 2.87, "DD-PBE0": 2.87, "HISS": 3.1, "HSE06, relaxed": 2.84}, "barrier's_range_across_methods": {"eV": 0.36, "percent_of_their_mean": 12}, "zero-point_change_eV": -0.01, "rates": {"100 °C": {"prefactor_THz": 12.0, "log10_of_the_rate_per_second": {"r²SCAN": -23.9, "HSE06": -25.7, "DD-PBE0": -25.6, "HISS": -28.7, "HSE06, relaxed": -25.2}, "range_in_decades": 4.9}, "250 °C": {"prefactor_THz": 12.0, "log10_of_the_rate_per_second": {"r²SCAN": -13.3, "HSE06": -14.5, "DD-PBE0": -14.5, "HISS": -16.7, "HSE06, relaxed": -14.2}, "range_in_decades": 3.5}, "400 °C": {"prefactor_THz": 13.0, "log10_of_the_rate_per_second": {"r²SCAN": -7.4, "HSE06": -8.4, "DD-PBE0": -8.4, "HISS": -10.1, "HSE06, relaxed": -8.1}, "range_in_decades": 2.7}}}], "barriers_of_the_other_hops_that_were_found,_in_r²SCAN_at_the_lower_cutoff_eV": [2.76, 2.93, 3.03], "notes": ["r²SCAN's search also met a minimum 0.11 eV under the start, with the defect 3.0 Å away and 3 of the atoms moved by over 0.5 Å."]}], "note_on_the_runs": "A run of rough relaxations has up to four, with the time of all and the steps of the longest.", "run_times": ["rough r²SCAN relaxations of a search, in our DFT code, 5 runs (174 atoms): 605 to 865 s each on 4 vCPUs (AMD EPYC, Intel Xeon).", "rough r²SCAN bands, with their saddles and descents, in our DFT code, 15 runs (174 atoms): 617 to 9,664 s each on 4 vCPUs (AMD EPYC, AMD EPYC 9755, Intel Xeon).", "r²SCAN saddle search and single point, in our DFT code (174 atoms): 435 s on 8 vCPUs (AMD EPYC 9755).", "single points in HSE06, DD-PBE0, HISS, with the search for lower states, in our DFT code, 2 runs (174 atoms): 46 to 54 s each on one H100.", "HSE06 saddle search and single point, in our DFT code (174 atoms): 47 s on one H100.", "r²SCAN relaxation and single point, in our DFT code (174 atoms): 282 s on 8 vCPUs (AMD EPYC 9755).", "HSE06 relaxation and single point, in our DFT code (174 atoms): 27 s on one H100.", "the whole cell's rough r²SCAN force constants, by finite differences, in our DFT code, 2 runs (174 atoms): 211 to 255 s each on one H100."]}